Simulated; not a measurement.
{"formula": "Gd3Mg2Au3In", "space_group": "Amm2", "property": "orbital make-up of the electronic states", "method": {"name": "r²SCAN, with Löwdin's projections of the states", "program": "our DFT code", "known_error": "In our tests on 61 crystals, our DFT code and VASP agreed within 0.05 eV on a centre and 1 point on a share nine times in ten, but another choice of orbitals often changes a share by 10 to 60% of itself, and typically moves a centre by 0.1 eV, or by 0.3 for an early metal's d and 0.7 for a metal's p."}, "notes": ["Our DFT code projects the states on free atoms' orbitals, made orthogonal by Löwdin's method, and our own script averages over energy, so counts and shares are approximate.", "A shell's centre is the mean energy of the middle 80% of its filled states, over all its element's atoms, and its marks are the means around their 10% and 90% points. Its count includes its share of the bonds, so a formally empty shell has one too.", "r²SCAN puts Gd's filled 4f states about 3 eV too high, and its empty ones too low.", "Energies are from the Fermi level, and states are counted down to −12 eV, or −17 for Gd 5d, In 5s and In 5p. A shell may have gaps between its marks, so its centre is a mean and needn't be a level. Weight in a distant band can pull a mark far out, and the centre too.", "Densities of states are of both spins, and are converged to about 5%, except beside narrow peaks and in dips. Those at the Fermi level are averaged over about 0.1 eV, so beside a steep edge they take in its tail.", "The rest of the states lies in shells that aren't named, such as most elements' outer s, or in no orbital, as between the atoms. Most metals' empty p shells aren't projected on, so their neighbours' counts and shares take in part of that weight.", "The d shell of Gd is wide enough to take in part of the neighbours' states, so its weight in the filled states and at the Fermi level can be too high.", "These states are calculated without spin–orbit coupling, which would split Au 5d, Gd 4f and In 5p.", "The remaining notes are on the crystal's structure and ground state.", "r²SCAN can choose the wrong magnetic order in a metal."], "structure": {"cell": {"a": 4.097, "b": 13.161, "c": 7.716}, "sites": [["Gd", "2a", 0, 0, 0], ["Gd", "4d", 0, 0.2045, 0.3783], ["Mg", "4e", 0.5, 0.1228, 0.7072], ["Au", "2a", 0, 0, 0.5985], ["Au", "4e", 0.5, 0.17, 0.0806], ["In", "2b", 0.5, 0, 0.3356]], "relaxed_in": "r²SCAN", "starting_structure": "a guess, made by putting other elements into another crystal's structure, and relaxing or resizing it with learned potentials"}, "values": {"filled_shells": {"Gd 5d": {"electrons_per_atom": 2.3, "centre_eV": -2.2, "lower_mark_eV": -5.5, "upper_mark_eV": -0.2}, "Gd 4f": {"electrons_per_atom": 7.0, "centre_eV": -5.7, "lower_mark_eV": -5.8, "upper_mark_eV": -5.5}, "Au 5d": {"electrons_per_atom": 9.6, "centre_eV": -5.1, "lower_mark_eV": -5.6, "upper_mark_eV": -4.6}, "In 5s": {"electrons_per_atom": 1.3, "centre_eV": -5.71, "lower_mark_eV": -7.9, "upper_mark_eV": -2.2}, "In 5p": {"electrons_per_atom": 2.7, "centre_eV": -2.38, "lower_mark_eV": -5.8, "upper_mark_eV": -0.3}}, "states_at_the_fermi_level_per_eV_per_atom": 0.63, "mean_states_per_eV_per_atom_in_ranges_from_the_fermi_level": {"−1.5 to 0 eV": 0.55, "−0.3 to 0 eV": 0.69, "0 to 0.3 eV": 0.54, "0 to 1.5 eV": 1.42}, "shares_at_the_fermi_level_percent": {"Gd 5d": 52, "In 5p": 14, "Au 5d": 3, "Gd 4f": 3, "In 5s": 1, "the rest": 27}, "states_at_the_fermi_level_per_eV_per_atom_of_its_element": {"Gd 5d": 0.98, "Gd 4f": 0.05, "Au 5d": 0.066, "In 5s": 0.04, "In 5p": 0.78}}, "ground_state": {"method": "r²SCAN", "program": "our DFT code", "energy_above_hull_meV_per_atom": 0, "magnetic_order": "antiferromagnetic"}, "notes_on_the_results": {"notes": ["Within 1.5 eV of the Fermi level the density of states, per eV and atom and averaged over about 0.1 eV, is highest (8.72) at the upper end of that range. Within 1.5 eV of the Fermi level it is lowest (0.30) at the lower end of that range."]}, "run_times": {"this_property": ["Our DFT code, r²SCAN single point with density of states (18 atoms, 6×6×6 k-mesh, 10×10×10 k-mesh for the density of states, spin-polarised): 19 min on 16 vCPUs (Intel Xeon)."]}}